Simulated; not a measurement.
{"series": "Paramagnetic Na on a cation's site, where that cation's formal charge and the defect's charge add to +2, with S = 1/2", "what_changes": "the host or the site, and with them perhaps the atom that holds the spin", "about": "These values are gathered from the members' own records, and the series may have further members that aren't given here. A pair of members is compared in the methods that have both. The methods disagree on it if two put it in opposite orders, each by more than any stated margin, and it's otherwise too close to tell if one is within that margin. Signs are counted likewise. A percentage is null where the mean size is within the margin. Agreement between methods doesn't show that they're right.", "quantities": [{"quantity": "the isotropic hyperfine coupling of ²³Na, in MHz", "methods_and_checks": ["These are calculated by DFT in VASP, in HSE06, a dielectric-dependent PBE0, r²SCAN and PBEsol, all at HSE06's static structure, with no spin–orbit coupling. Even in the hybrids, a small isotropic part can be off by tens of per cent or more for that reason, as each record's tests on radicals show. Each cell has one k-point. For the same spin density a coupling goes as 1/S. Against measured couplings, HSE06's median error in size was 7% for nuclei other than transition-metal guests' own, which passed our check, and 39% for those, which missed it: d³ and d⁵ ions were too small, and the d⁷ and d⁸ ions of Co, Ni and Cu too large."], "members": [{"member": "Na_Al(-1) in wurtzite AlN", "note": "In PBEsol this coupling differs between the one k-point and a mesh by 16% of the larger.", "HSE06": -8.44, "DD-PBE0": -8.99, "r²SCAN": -19.1, "PBEsol": -17.4}, {"member": "Na_Al(-1) in α-Al₂O₃", "HSE06": 5.25, "DD-PBE0": 8.17, "r²SCAN": -4.65, "PBEsol": -7.61}, {"member": "Na_Ga(-1) in wurtzite GaN", "HSE06": -7.92, "DD-PBE0": -14.5, "r²SCAN": -19.5, "PBEsol": -16.5}, {"member": "Na_Ga(-1) in zinc-blende GaAs", "note": "In PBEsol this coupling differs between the one k-point and a mesh by 15% of the larger.", "HSE06": 15.9, "DD-PBE0": 9.52, "r²SCAN": 11.8, "PBEsol": 8.35}, {"member": "Na_Ga(-1) in β-Ga₂O₃", "note": "on site 2 of Ga's 2 kinds (6 O at a mean 2.00 Å in the crystal)", "HSE06": -3.29, "DD-PBE0": -2.93, "r²SCAN": -5.17, "PBEsol": -2.94}, {"member": "Na_Hf(-2) in monoclinic HfO₂", "note": "never the lowest charge", "HSE06": 3.86, "DD-PBE0": 3.72, "r²SCAN": 1.84, "PBEsol": 1.25}, {"member": "Na_In(-1) in bixbyite In₂O₃", "note": "on site 1 of In's 2 kinds (6 O at a mean 2.18 Å in the crystal); never the lowest charge", "HSE06": -3.5, "DD-PBE0": -3.63, "r²SCAN": -4.59, "PBEsol": -4.17}, {"member": "Na_In(-1) in zinc-blende InP", "HSE06": 1.81, "DD-PBE0": -2.75, "r²SCAN": -0.66, "PBEsol": -1.5}, {"member": "Na_Mg(0) in rock-salt MgO", "HSE06": -17.3, "DD-PBE0": -17.3, "r²SCAN": -8.63, "PBEsol": -5.64}], "agreement": {"margin": 1.0, "all methods": {"on_each_member's_sign": {"agree": 7, "disagree": 2}, "on_each_pair's_order": {"agree": 25, "disagree": 7, "too_close_to_tell": 4}}, "DD-PBE0 against HSE06": {"on_each_member's_sign": {"agree": 8, "disagree": 1}, "on_each_pair's_order": {"agree": 32, "disagree": 0, "too_close_to_tell": 4}, "mean_difference": -1.67, "mean_absolute_difference_as_percent_of_the_mean_size": 32.1, "mean_absolute_difference_in_changes_between_members_as_percent_of_their_mean_size": 33.4}, "r²SCAN against HSE06": {"on_each_member's_sign": {"agree": 7, "disagree": 1, "too_close_to_tell": 1}, "on_each_pair's_order": {"agree": 28, "disagree": 4, "too_close_to_tell": 4}, "mean_difference": -3.89, "mean_absolute_difference_as_percent_of_the_mean_size": 77.9, "mean_absolute_difference_in_changes_between_members_as_percent_of_their_mean_size": 63.1}, "PBEsol against HSE06": {"on_each_member's_sign": {"agree": 7, "disagree": 2}, "on_each_pair's_order": {"agree": 27, "disagree": 7, "too_close_to_tell": 2}, "mean_difference": -3.61, "mean_absolute_difference_as_percent_of_the_mean_size": 84.1, "mean_absolute_difference_in_changes_between_members_as_percent_of_their_mean_size": 72.4}}}, {"quantity": "the net spin in the space that is nearer to the guest than to any other atom, in electrons", "methods_and_checks": ["These are calculated by DFT in VASP, in HSE06, a dielectric-dependent PBE0, r²SCAN and PBEsol, all at HSE06's static structure, with no spin–orbit coupling. Even in the hybrids, a small isotropic part can be off by tens of per cent or more for that reason, as each record's tests on radicals show. Each cell has one k-point. For the same spin density a coupling goes as 1/S. Against measured couplings, HSE06's median error in size was 7% for nuclei other than transition-metal guests' own, which passed our check, and 39% for those, which missed it: d³ and d⁵ ions were too small, and the d⁷ and d⁸ ions of Co, Ni and Cu too large."], "members": [{"member": "Na_Al(-1) in wurtzite AlN", "HSE06": 0.028, "DD-PBE0": 0.028, "r²SCAN": 0.026, "PBEsol": 0.027}, {"member": "Na_Al(-1) in α-Al₂O₃", "HSE06": 0.013, "DD-PBE0": 0.014, "r²SCAN": 0.011, "PBEsol": 0.011}, {"member": "Na_Ga(-1) in wurtzite GaN", "HSE06": 0.025, "DD-PBE0": 0.023, "r²SCAN": 0.021, "PBEsol": 0.02}, {"member": "Na_Ga(-1) in zinc-blende GaAs", "HSE06": 0.07, "DD-PBE0": 0.06, "r²SCAN": 0.063, "PBEsol": 0.051}, {"member": "Na_Ga(-1) in β-Ga₂O₃", "note": "on site 2 of Ga's 2 kinds (6 O at a mean 2.00 Å in the crystal)", "HSE06": 0.003, "DD-PBE0": 0.004, "r²SCAN": 0.002, "PBEsol": 0.001}, {"member": "Na_Hf(-2) in monoclinic HfO₂", "note": "never the lowest charge", "HSE06": 0.01, "DD-PBE0": 0.01, "r²SCAN": 0.009, "PBEsol": 0.009}, {"member": "Na_In(-1) in bixbyite In₂O₃", "note": "on site 1 of In's 2 kinds (6 O at a mean 2.18 Å in the crystal); never the lowest charge", "HSE06": 0.002, "DD-PBE0": 0.002, "r²SCAN": 0.0, "PBEsol": 0.001}, {"member": "Na_In(-1) in zinc-blende InP", "HSE06": 0.057, "DD-PBE0": 0.049, "r²SCAN": 0.05, "PBEsol": 0.041}, {"member": "Na_Mg(0) in rock-salt MgO", "HSE06": 0.002, "DD-PBE0": 0.005, "r²SCAN": 0.002, "PBEsol": 0.002}], "agreement": {"margin": 0.02, "all methods": {"on_each_member's_sign": {"agree": 3, "disagree": 0, "too_close_to_tell": 6}, "on_each_pair's_order": {"agree": 16, "disagree": 0, "too_close_to_tell": 20}}, "DD-PBE0 against HSE06": {"on_each_member's_sign": {"agree": 4, "disagree": 0, "too_close_to_tell": 5}, "on_each_pair's_order": {"agree": 18, "disagree": 0, "too_close_to_tell": 18}, "mean_difference": -0.00167, "mean_absolute_difference_as_percent_of_the_mean_size": 11.9, "mean_absolute_difference_in_changes_between_members_as_percent_of_their_mean_size": 16.9}, "r²SCAN against HSE06": {"on_each_member's_sign": {"agree": 4, "disagree": 0, "too_close_to_tell": 5}, "on_each_pair's_order": {"agree": 18, "disagree": 0, "too_close_to_tell": 18}, "mean_difference": -0.00289, "mean_absolute_difference_as_percent_of_the_mean_size": 12.4, "mean_absolute_difference_in_changes_between_members_as_percent_of_their_mean_size": 10.4}, "PBEsol against HSE06": {"on_each_member's_sign": {"agree": 3, "disagree": 0, "too_close_to_tell": 6}, "on_each_pair's_order": {"agree": 16, "disagree": 0, "too_close_to_tell": 20}, "mean_difference": -0.00522, "mean_absolute_difference_as_percent_of_the_mean_size": 22.4, "mean_absolute_difference_in_changes_between_members_as_percent_of_their_mean_size": 25.9}}}]}